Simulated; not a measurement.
{"material": "amorphous Si₇₀Al₂₀Ta₁₀ oxide", "family": "silicate, aluminate and oxynitride glasses", "design": {"Al": 20, "Mg": 0, "Sr": 0, "La": 0, "Y": 0, "Sc": 0, "Ta": 10, "Ti": 0, "nitrogen": 0}, "nominal_atomic_percent": {"Si": 23.73, "Al": 6.78, "Ta": 3.39, "O": 66.1}, "method": "One small cell of this glass, which a learned potential quenched from the melt. r²SCAN in the DFT code relaxed the atoms without spin, in a cell whose volume the potential had set, and HSE06 was run on the result. A gap lies between a cell's highest filled and lowest empty levels at Γ, so tail and defect states count. The formation energy is from the elements' crystals and O₂ and N₂ molecules, with no correction. The quench is many orders of magnitude faster than any real melt's, and the glass has no hydrogen or pores, so a deposited film may be denser or lighter. This composition may crystallise or unmix when it is really melted.", "check_against_measurements": "None of these values has been checked against measurements.", "atoms_in_the_cell": {"Al": 5, "O": 53, "Si": 19, "Ta": 3}, "shows_crystalline_order": false, "formation_energy_ev_per_atom": -2.936, "r2scan_gap_ev": 3.925, "hse06_gap_ev": 5.094, "relaxation": {"converged": true, "steps": 7, "energy_change_ev": -0.151, "largest_force_left_ev_per_angstrom": 0.03}, "structure_from_the_learned_potential": {"cubic_cell_side_angstrom": 10.653, "positions_angstrom": {"Al": [[9.989, 2.074, 2.958], [0.122, 0.112, 0.847], [6.873, 7.246, 5.807], [0.59, 9.992, 3.778], [9.907, 7.524, 8.928]], "O": [[4.263, 9.964, 1.685], [0.933, 2.91, 6.892], [0.34, 9.985, 5.494], [6.552, 8.63, 6.81], [3.415, 5.753, 4.91], [7.795, 8.58, 4.748], [8.188, 5.292, 0.524], [5.92, 6.204, 4.857], [10.103, 2.209, 4.688], [4.99, 2.963, 8.84], [4.948, 4.759, 6.877], [7.787, 2.475, 10.481], [1.164, 9.394, 0.571], [0.272, 3.427, 2.313], [0.624, 4.549, 4.651], [1.376, 7.11, 4.297], [5.79, 7.216, 0.25], [7.831, 7.643, 2.369], [4.12, 1.611, 0.293], [4.76, 1.729, 2.761], [2.535, 2.916, 3.692], [4.946, 3.684, 4.484], [8.395, 1.989, 2.322], [8.615, 10.513, 6.486], [10.648, 6.213, 6.442], [6.233, 0.234, 5.625], [7.97, 6.266, 6.59], [4.6, 5.588, 9.327], [0.052, 0.437, 7.887], [9.457, 6.548, 4.096], [9.995, 8.936, 3.163], [3.906, 1.291, 5.176], [4.764, 8.207, 8.684], [0.731, 1.395, 10.47], [9.925, 8.576, 7.573], [4.679, 0.269, 8.818], [9.28, 4.031, 6.445], [3.158, 7.543, 10.637], [10.026, 3.275, 9.105], [6.468, 0.591, 1.08], [2.196, 5.318, 2.634], [3.897, 9.778, 6.67], [8.619, 7.955, 10.075], [0.244, 0.622, 2.567], [2.476, 9.399, 8.908], [2.23, 9.714, 3.435], [9.04, 0.169, 0.518], [9.405, 5.758, 8.652], [3.616, 7.569, 2.846], [2.645, 2.008, 8.725], [0.8, 7.392, 9.609], [4.7, 9.502, 4.199], [6.971, 4.506, 8.642]], "Si": [[9.268, 5.54, 7.035], [4.911, 0.79, 1.449], [10.134, 9.971, 6.831], [4.643, 10.527, 5.447], [4.054, 2.42, 4.021], [1.862, 8.457, 10.133], [1.463, 3.987, 3.184], [3.957, 9.564, 8.269], [2.747, 6.49, 3.64], [4.107, 1.706, 9.333], [4.855, 5.096, 5.29], [8.841, 7.988, 3.585], [5.335, 4.463, 8.403], [3.648, 9.205, 2.996], [10.551, 3.282, 5.749], [7.322, 9.753, 5.972], [4.508, 7.123, 9.869], [7.956, 1.26, 0.962], [0.195, 6.204, 4.86]], "Ta": [[0.746, 1.943, 8.697], [7.595, 7.079, 0.624], [8.432, 4.057, 9.728]]}}, "structure_relaxed_by_dft": {"cubic_cell_side_angstrom": 10.653, "positions_angstrom": {"Al": [[9.978, 2.1, 2.975], [0.107, 0.076, 0.873], [6.884, 7.252, 5.765], [0.575, 10.009, 3.783], [9.929, 7.506, 8.954]], "O": [[4.223, 9.971, 1.666], [0.907, 2.902, 6.898], [0.287, 9.907, 5.493], [6.53, 8.626, 6.763], [3.464, 5.764, 4.898], [7.831, 8.581, 4.749], [8.245, 5.261, 0.519], [5.973, 6.186, 4.79], [10.099, 2.232, 4.703], [4.962, 2.97, 8.816], [5.022, 4.773, 6.828], [7.81, 2.488, 10.547], [1.164, 9.369, 0.579], [0.266, 3.447, 2.323], [0.618, 4.572, 4.668], [1.404, 7.125, 4.34], [5.827, 7.193, 0.197], [7.851, 7.59, 2.387], [4.129, 1.611, 0.272], [4.706, 1.714, 2.76], [2.517, 2.93, 3.714], [4.956, 3.675, 4.453], [8.377, 1.98, 2.358], [8.599, 10.533, 6.476], [10.637, 6.256, 6.472], [6.224, 0.253, 5.612], [7.949, 6.296, 6.629], [4.628, 5.605, 9.26], [0.061, 0.413, 7.874], [9.485, 6.578, 4.131], [10.003, 8.949, 3.101], [3.898, 1.308, 5.198], [4.761, 8.225, 8.667], [0.662, 1.345, 10.439], [9.853, 8.594, 7.633], [4.7, 0.282, 8.786], [9.27, 4.074, 6.431], [3.183, 7.53, 10.611], [10.008, 3.245, 9.099], [6.448, 0.591, 1.107], [2.186, 5.333, 2.654], [3.887, 9.777, 6.652], [8.682, 7.916, 10.172], [0.229, 0.646, 2.579], [2.494, 9.426, 8.931], [2.229, 9.768, 3.456], [9.015, 0.129, 0.558], [9.388, 5.762, 8.667], [3.588, 7.597, 2.847], [2.637, 1.961, 8.722], [0.845, 7.378, 9.571], [4.694, 9.53, 4.183], [6.983, 4.447, 8.623]], "Si": [[9.257, 5.572, 7.049], [4.884, 0.792, 1.448], [10.097, 9.956, 6.839], [4.637, 10.542, 5.44], [4.03, 2.418, 4.031], [1.882, 8.453, 10.129], [1.448, 4.003, 3.197], [3.959, 9.582, 8.252], [2.75, 6.501, 3.652], [4.107, 1.697, 9.317], [4.903, 5.089, 5.24], [8.874, 7.999, 3.587], [5.35, 4.455, 8.363], [3.628, 9.232, 2.995], [10.537, 3.301, 5.767], [7.306, 9.773, 5.97], [4.53, 7.131, 9.829], [7.943, 1.224, 1.015], [0.212, 6.227, 4.896]], "Ta": [[0.751, 1.91, 8.691], [7.616, 7.022, 0.647], [8.44, 4.009, 9.722]]}}, "run_times": ["a learned potential's quench at 7 K/ps in LAMMPS, 4 melts to a run, 4 runs (398 to 401 atoms): 2,653 to 4,326 s each on 4 vCPUs (AMD EPYC).", "a learned potential's quench of 6 small cells in LAMMPS (80 atoms): 224 s on 4 vCPUs (AMD EPYC).", "r²SCAN relaxation, 6 runs (79 to 80 atoms): 24 to 155 s each on 16 vCPUs (AMD EPYC, Intel Xeon).", "r²SCAN single point, 6 runs (79 to 80 atoms): 6 to 16 s each on 16 vCPUs (AMD EPYC).", "HSE06 single point, 6 runs (79 to 80 atoms): 14 to 29 s each on 16 vCPUs (AMD EPYC)."]}